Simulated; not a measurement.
{"title": "Diffusion of Nb through Ta₂AlC, as an interstitial", "series": ["Guests in Ta₂AlC, between the sites", "Nb in conducting carbides, between the sites"], "method": "Plane-wave PAW DFT in our DFT code, in a neutral periodic cell of the ideal crystal, of fixed size, at 0 K, with no zero-point energy or spin–orbit coupling. The learned potential PET-OMat-S 1.0 proposed starting structures, and gives none of the values. r²SCAN relaxed them with quicker settings: a 2×2×2 k-mesh, a smearing of 0.2 eV, coarser grids, larger cores for a host's late metals, and plane waves that fade out around 390 eV. r²SCAN's energies are single points at those structures, on a 6×6×5 mesh (interpolated from a coarser one) with that cutoff at 390 eV and a search for lower electronic and magnetic states, and are extrapolated from a smearing of 0.1 eV to none. PBEsol, RPBE and optB86b-vdW gave single points on the coarse mesh, with spin only where r²SCAN has moments and with those structures stretched to each one's own lattice, and take r²SCAN's correction for the mesh. Tantalum has 13 valence electrons.", "search": "Since a low form had been set aside, a wider search let a displaced atom go about 6.1 Å from the guest, in place of 4.7. That one is kept. In it the potential found 32 forms and tried 113 paths between them. Over all the searches, r²SCAN made 73 relaxations, screened the saddles that could matter by single points, and made 26 climbing-image elastic bands, from bent starts. No saddle's vibrations were calculated. The search lets the guest push out a host atom that stays near, but adds no other defect to the ideal crystal. This is diffusion through the perfect lattice, while in a real film grain boundaries are often much faster.", "definitions": "The migration barrier is the highest saddle of the lowest path found on which the guest can travel without end, over the defect's lowest form. The highest saddle over the guest's own element is the solution energy plus the barrier. The guest comes from body-centred cubic Nb. The host's formation energy takes its carbon from diamond. A relaxation volume is by how much the defect would swell the crystal at a fixed shape (which the bulk modulus also assumes), and directions are on the conventional cell's three axes.", "known_errors": "Interstitials' barriers in compounds haven't been checked against measurements. In tests, a final mesh 1.6 times as dense moved 9 barriers by 0.01 eV on average (0.4% of their size, and 0.03 eV at most), and 21 vacancies' formation energies by 0.03 eV on average (1.4% of their size, and 0.13 eV at most). Cells of twice the size moved 14 barriers by 0.09 eV on average (3.0% of their size, and 0.39 eV at most), and 12 vacancies' formation energies by 0.07 eV on average (2.3% of their size, and 0.29 eV at most). VASP in our DFT code's place moved 7 barriers by 0.01 eV on average (0.3% of their size, and 0.02 eV at most), and 4 vacancies' formation energies by 0.01 eV on average (0.3% of their size, and 0.02 eV at most). The search can miss a lower path or form. Of 53 routes that a test searched again, twice as hard and with other potentials, 4 ended with a saddle or a resting form over 0.1 eV lower, and 2 with one that much higher, by up to 23% of the barrier. ", "host": {"name": "Ta₂AlC", "structure": "layered MAX phase", "space_group": "P6_3/mmc (194)", "r²SCAN lattice constants, Å": [3.076, 3.076, 13.93], "r²SCAN bulk modulus, GPa": 205, "supercell": "128 sites, at least 12.3 Å from their images", "formation energy, eV per atom": {"r²SCAN": -0.62, "PBEsol": -0.58, "RPBE": -0.56, "optB86b-vdW": -0.57}}, "values": {"migration barrier, eV": {"r²SCAN": 1.43, "PBEsol": 1.19, "RPBE": 1.2, "optB86b-vdW": 1.18}, "solution energy, eV": {"r²SCAN": 2.71, "PBEsol": 2.85, "RPBE": 2.72, "optB86b-vdW": 2.77}, "highest saddle over the guest's own element, eV": {"r²SCAN": 4.14, "PBEsol": 4.04, "RPBE": 3.92, "optB86b-vdW": 3.95}, "directions": "That barrier is for travel within the (0 0 1) plane or any equivalent.", "migration barrier in all three dimensions (an upper bound), eV": {"r²SCAN": 7.1, "PBEsol": 6.71, "RPBE": 6.58, "optB86b-vdW": 6.59}, "agreement": "r²SCAN, PBEsol, RPBE and optB86b-vdW put the migration barrier from 1.18 to 1.43 eV, a spread of 17% of r²SCAN's value."}, "rates": {"about": "Each is log₁₀ of a rate in s⁻¹, as ν exp(−E/kT) with that functional's energy. ν is 3.2 THz, the frequency in a sine-shaped well of the limiting hop's r²SCAN height, length and mass. That leaves out the entropy and the number of equivalent hops, which can add two or more decades, and an error of 0.1 eV is 0.75 decades at 400 °C.", "one interstitial's passages over the highest saddle": {"100 °C": {"r²SCAN": -6.8, "PBEsol": -3.6, "RPBE": -3.7, "optB86b-vdW": -3.5}, "400 °C": {"r²SCAN": 1.8, "PBEsol": 3.6, "RPBE": 3.5, "optB86b-vdW": 3.6}, "800 °C": {"r²SCAN": 5.8, "PBEsol": 6.9, "RPBE": 6.9, "optB86b-vdW": 7.0}}}, "the lowest form, in r²SCAN": {"form": "The guest is on a site of Al, 0.03 Å from its centre. Empty or shared site: Al (5.4 Å from the guest). An atom of Al (4.9 Å from the guest) lies off the sites, 2.4 Å from an atom of Al. An atom of Al (5.0 Å from the guest) lies off the sites, 2.42 Å from an atom of Al.", "guest's nearest atoms' distances, Å": {"Al": [2.81, 2.84, 2.93, 2.95, 3.05, 3.06], "Ta": [2.9, 2.9, 2.91, 2.91, 2.92, 2.92]}, "guest's moment, μB": 0.0, "relaxation volume, Å³": 17.2, "atoms around the guest (x y z from it, Å)": "Al 2.79 0.35 0.00; Al 1.16 -2.59 0.00; Ta -1.52 0.86 -2.31; Ta -1.52 0.86 2.32; Ta 1.53 0.87 -2.31; Ta 1.53 0.87 2.31; Ta 0.00 -1.79 -2.31; Ta 0.00 -1.79 2.31; Al -2.93 0.03 0.00; Al -1.51 2.53 0.00; Al 1.46 2.68 0.00; Al -1.56 -2.63 0.00"}, "the highest saddle, in r²SCAN": {"on a hop in which": "an atom of Al moves 1.77 Å, an atom of Al moves 1.77 Å, the guest moves 1.65 Å, an atom of Al moves 1.09 Å and an atom of Al moves 1.09 Å", "guest's nearest atoms' distances, Å": {"Al": [2.55, 2.55, 2.66, 2.84], "Ta": [2.66, 2.66, 3.09, 3.09, 3.09, 3.09]}, "guest's moment, μB": 0.0, "relaxation volume, Å³": 19.4, "atoms around the guest (x y z from it, Å)": "Al 2.54 -0.25 0.00; Al -2.54 -0.25 0.00; Al 0.00 -2.66 0.00; Ta 0.00 1.24 -2.35; Ta 0.00 1.24 2.35; Al 0.00 2.84 0.00; Ta 1.51 -1.51 2.24; Ta 1.51 -1.51 -2.24; Ta -1.51 -1.51 2.24; Ta -1.51 -1.51 -2.24"}, "path": {"about": "Energies here are r²SCAN's with the quicker settings, over form A, which is the lowest with the final ones. These hops can be repeated without end, and each round advances the guest by 3.08 Å along [1 0 0] on average.", "forms": {"A": {"energy, eV": 0.0, "form": "The guest is on a site of Al, 0.03 Å from its centre. Empty or shared site: Al (5.4 Å from the guest). An atom of Al (4.9 Å from the guest) lies off the sites, 2.4 Å from an atom of Al. An atom of Al (5.0 Å from the guest) lies off the sites, 2.42 Å from an atom of Al."}, "B": {"energy, eV": 0.43, "form": "The guest lies off the sites, 0.76 Å from the nearest. Empty or shared sites: Al (0.8 Å from the guest), Al (3.8 Å from the guest). An atom of Al (2.5 Å from the guest) lies off the sites, 2.38 Å from an atom of Al. An atom of Al (4.2 Å from the guest) lies off the sites, 2.39 Å from an atom of Al."}, "C": {"energy, eV": 0.02, "form": "The guest is on a site of Al, 0.01 Å from its centre. Empty or shared sites: Al (5.3 Å from the guest), Al (6.2 Å from the guest). An atom of Al (4.7 Å from the guest) lies off the sites, 2.38 Å from an atom of Al. An atom of Al (5.2 Å from the guest) lies off the sites, 2.41 Å from an atom of Al. An atom of Al (5.4 Å from the guest) lies off the sites, 2.38 Å from an atom of Al."}, "D": {"energy, eV": 0.38, "form": "The guest is on a site of Al, 0.1 Å from its centre. An atom of Al (3.6 Å from the guest) lies off the sites, 2.34 Å from an atom of Al."}}, "hops": [{"from": "B", "to": "C", "in which": "an atom of Al moves 2.07 Å and an atom of Al moves 1.62 Å", "top, eV": 0.62}, {"from": "C", "to": "D", "in which": "an atom of Al moves 1.66 Å and an atom of Al moves 1.27 Å", "top, eV": 0.39}, {"from": "D", "to": "C", "in which": "an atom of Al moves 1.66 Å and an atom of Al moves 1.27 Å", "top, eV": 0.39}, {"from": "C", "to": "B", "in which": "an atom of Al moves 2.07 Å and an atom of Al moves 1.62 Å", "top, eV": 0.62}, {"from": "B", "to": "B", "in which": "an atom of Al moves 1.77 Å, an atom of Al moves 1.77 Å, the guest moves 1.65 Å, an atom of Al moves 1.09 Å and an atom of Al moves 1.09 Å", "top, eV": 1.46}]}, "run_times": ["r²SCAN relaxation of the perfect supercell, in our DFT code (128 atoms): 80 s on 16 vCPUs (AMD EPYC).", "r²SCAN single points at the full cutoff, on the fine mesh with a search for lower electronic states, and on the coarse mesh, in our DFT code (128 atoms): 468 s on 32 vCPUs (AMD EPYC).", "single points in PBEsol, RPBE, optB86b-vdW, in our DFT code (128 atoms): 204 s on 8 vCPUs (AMD EPYC).", "relaxations of a reference crystal or molecule in each functional, in our DFT code, 10 runs (1 to 8 atoms): 4 to 43 s each on 8 vCPUs (AMD EPYC, Intel Xeon).", "a search for forms and paths with the learned potential PET-OMat-S 1.0, which only proposes structures, 2 runs (129 atoms): 1,808 to 2,586 s each on 8 vCPUs (AMD EPYC, Intel Xeon).", "a stretch of the search for the lowest path, which is many r²SCAN relaxations and elastic bands, in our DFT code, 2 runs (129 atoms): 683 to 789 s each on one H100.", "r²SCAN single points at the full cutoff, on the fine mesh with a search for lower electronic states, and on the coarse mesh, in our DFT code, 4 runs (129 atoms): 31 to 40 s each on one H100.", "single points in PBEsol, RPBE, optB86b-vdW, in our DFT code (129 atoms): 27 s on one H100."]}